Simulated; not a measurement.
{"material": "P6₃/mmc V₂GaC(0001) on R3m InSe(0001)", "family": "metals on semiconductors and insulators", "design": {"substrate": "InSe R3m", "film": "V2GaC", "fit": 1}, "method": "One abrupt interface between two stoichiometric slabs in vacuum, at 0 K, with the film strained to the substrate. Indices are on the axes of each space group's standard setting. Each crystal was relaxed beforehand in r²SCAN+rVV10 in VASP. The learned potential PET-MAD ranked its faces and endings, and with D3 chose the arrangement, and but for magnetic metals and some other magnets set the film's thinning and inner displacements and each slab's far face, which DFT holds as they are. r²SCAN+rVV10 in our DFT code (PAW, 480 eV, dipole correction) relaxed up to 6 Å on each side of the interface, and the same atoms of each slab alone, for up to three pairs of endings. The values are those of the pair with the highest work of separation less the cost of its two cuts, which is the potential's less what the bare slabs gain in DFT. Band edges are those of the unstrained bulk crystals in HSE06, plus any spin–orbit shift from r²SCAN in VASP, lined up by the atoms' potentials in each slab's middle, and followed to the interface along any field there.", "check_against_measurements": {"summary": "The barriers were compared with published measurements on 249 pairs, whatever face was measured and with a pair's two barriers related by its measured gap, and were 0.45 eV off for electrons and 0.53 for holes (root mean square), with the largest misses on wide gaps. Their differences between two substrates under one metal beat predicting none, though for electrons only narrowly without the gaps of over 5 eV, but those between two metals on one substrate didn't: they were 0.44 eV off against 0.38, though 70% of those measured at 0.2 eV or more had the right sign. The works were compared with those of 62 pairs, mostly from liquid drops on ceramics or glass and then raised by 28% (the median by which the solid metals' calculated surface energies exceed their liquids' measured surface tensions), and were 0.76 J/m² too high on average, most of all on nitrides, SiC and diamond, and their differences were worse than predicting none (1.04 against 0.54 J/m²). The dipole is unchecked. Where two metals' barriers were calculated to differ by 0.65 eV or more, the measured difference was typically a third of that, so a ranking of metals is the calculation's, and may not hold in real contacts. The 25 electron barriers that were calculated at 0.6 eV or less, with 1.5 eV or more for holes, were 0.5 eV too low on average. About a fifth of the library was added after this comparison: most of its magnets, ordered alloys and semimetals, every crystal of over 24 atoms, and those with Pr, Nd or a noble gas. Eleven electron barriers with those metals, seven of them Cr's, were then 0.77 eV off, or 0.43 without Cr on BN, which was 2.2 eV too low. Three more were stopped unfinished.", "properties": {"electron barrier": {"bar": "missed, with an error in a change of substrate of 0.63 eV, against a bar of 0.40 and 1.31 for predicting no change", "least_change_taken_as_resolved": "0.65 eV"}, "hole barrier": {"bar": "missed, with an error in a change of substrate of 0.80 eV, against a bar of 0.40 and 1.71 for predicting no change", "least_change_taken_as_resolved": "0.8 eV"}}, "failed": {"a barrier's change between two metals on one substrate": "an error of 0.44 eV, against a bar of 0.40 and 0.38 for predicting no change", "work of separation": "an error in a change of 1.04 J/m², against a bar of 0.45 and 0.54 for predicting no change"}}, "known_limit": "Against measurements of liquid metals on crystals with a gap, this method's works of separation did worse than predicting no change. They are those of ideal, clean faces, and can be many times the measured ones, above all on diamond, SiC and nitrides. Our DFT code often warns that a k-mesh, which is shifted off Γ, lacks the crystal's symmetry. For 107 bulk crystals with that warning, the HSE06 gaps were within 0.1 eV of VASP's. Its effect on the slabs is untested.", "warnings": ["Nothing tests how far the two crystals would react in time, or whether this interface could be grown. Other faces, endings or oxygen contents can give very different values."], "caution": "Some of these results are doubtful; see the notes after them.", "substrate": {"formula": "InSe", "space_group": "R3m", "lattice_lengths_A": [4.022, 4.022, 25.297], "face": "(0001)", "cells_in_the_ending": 1, "outer_planes_before_relaxing": "Se, In at 1.3 Å", "on_the_relaxed_bare_face": "each element's outermost atom lies at a depth of 0.0 Å for Se and 1.3 Å for In", "hse06_gap_eV": 1.12, "r2scan_rvv10_gap_without_spin_orbit_coupling_eV": 0.8, "spin_orbit_coupling_included": true, "bare_ionisation_energy_eV": 5.68, "bare_electron_affinity_eV": 4.55}, "film": {"formula": "V2GaC", "space_group": "P6_3/mmc", "lattice_lengths_A": [2.912, 2.912, 12.758], "face": "(0001)", "cells_in_the_ending": 1, "outer_planes_before_relaxing": "V, C at 1.1 Å, V at 2.2 Å", "on_the_relaxed_bare_face": "each element's outermost atom lies at a depth of 0.0 Å for V, 1.0 Å for C and 4.1 Å for Ga", "note": "The lattice lengths are the unstrained crystal's, and the bare levels the strained film's.", "bare_work_function_eV": 4.81}, "fit": "7 cells of V₂GaC(0001) on 4 of InSe(0001), with [41-50] along [1-210], in 56.0 Å² and 104 atoms; the film is strained by +4.4% and +4.4% in the plane and −3.7% along its normal", "values": {"electron_barrier_eV": 0.63, "hole_barrier_eV": 0.49, "work_of_separation_J_per_m2": 2.21, "shortest_distance_across_A": 2.39, "interface_dipole_eV": -0.37}, "standard_errors": {}, "definitions": {"electron_barrier_eV": "The substrate's conduction edge less the Fermi level.", "hole_barrier_eV": "The Fermi level less the substrate's valence edge.", "work_of_separation_J_per_m2": "The energy to part the interface into two relaxed slabs, with the film still strained.", "shortest_distance_across_A": "The shortest distance between an atom of the substrate and one of the film.", "interface_dipole_eV": "How far joining raises the film's levels against the substrate's, from where a common vacuum level puts them."}, "search": ["the learned potential PET-MAD, with D3's dispersion, relaxed 32 placings of 2 pairs of endings, and has a work of separation of 2.65 J/m² for this one", "InSe ends, before relaxing and in one cell of its face, in Se, In at 1.3 Å", "V₂GaC ends, before relaxing and in one cell of its face, in V, C at 1.1 Å, V at 2.2 Å"], "other_endings": [], "bonding": "shortest distance across 2.39 Å (V–Se, the film's atom first); contacts within 1.17 times their covalent radii and 0.7 Å of both atoms' shortest: V–Se 21.4 per nm² at 2.39–2.58 Å, V–In 7.1 per nm² at 3.00–3.11 Å", "structure": {"cell_A": [[8.044, 0.0, 0.0], [-4.022, 6.966, 0.0], [0.0, 0.0, 48.0]], "symbols": "Se In In Se Se In In Se Se In In Se Se In In Se Se In In Se Se In In Se Se In In Se Se In In Se Se In In Se Se In In Se Se In In Se Se In In Se Ga V C V Ga V C V Ga V C V Ga V C V Ga V C V Ga V C V Ga V C V Ga V C V Ga V C V Ga V C V Ga V C V Ga V C V Ga V C V Ga V C V", "substrate_atoms": 48, "positions_from_the_learned_potential_A": [[2.02, 3.49, 7.07], [0.0, 2.33, 8.34], [-0.0, 2.32, 11.14], [4.02, 0.0, 12.41], [-0.0, 2.32, 15.51], [2.01, 1.16, 16.78], [2.01, 1.16, 19.57], [0.0, 2.32, 20.84], [2.01, 1.16, 23.95], [-0.02, 0.07, 25.28], [5.96, 3.25, 28.15], [-1.53, 6.2, 28.86], [4.03, 0.01, 7.07], [-2.01, 5.81, 8.34], [-2.01, 5.81, 11.14], [2.01, 3.48, 12.41], [-2.01, 5.81, 15.51], [0.0, 4.64, 16.78], [0.0, 4.64, 19.57], [-2.01, 5.81, 20.84], [-0.0, 4.64, 23.95], [-1.99, 3.48, 25.22], [0.24, 1.03, 28.15], [0.71, 4.02, 28.9], [-2.01, 3.49, 7.07], [4.03, 2.33, 8.34], [4.02, 2.32, 11.14], [8.04, 0.0, 12.41], [4.02, 2.32, 15.51], [6.03, 1.16, 16.78], [6.03, 1.16, 19.57], [4.02, 2.32, 20.84], [6.03, 1.16, 23.95], [3.96, 0.09, 25.3], [3.07, 2.15, 28.04], [5.38, 0.34, 28.94], [0.0, 0.01, 7.07], [2.02, 5.81, 8.34], [2.01, 5.81, 11.14], [6.03, 3.48, 12.41], [2.01, 5.81, 15.51], [4.02, 4.64, 16.78], [4.02, 4.64, 19.57], [2.01, 5.81, 20.84], [4.02, 4.64, 23.95], [2.07, 3.39, 25.22], [1.79, 5.62, 26.83], [3.68, 5.1, 28.92], [3.09, 2.16, 40.93], [1.36, 2.48, 38.91], [2.51, 3.81, 37.88], [3.08, 2.15, 36.83], [1.37, 2.49, 34.79], [3.1, 2.14, 32.73], [2.51, 3.8, 31.7], [1.35, 2.48, 30.68], [0.22, 1.16, 40.93], [6.53, 1.49, 38.91], [-0.36, 2.81, 37.88], [0.21, 1.15, 36.83], [6.54, 1.49, 34.79], [0.22, 1.15, 32.73], [-0.35, 2.82, 31.71], [6.54, 1.5, 30.69], [-1.51, 6.14, 40.93], [-3.23, 6.46, 38.91], [1.94, 0.82, 37.88], [-1.51, 6.13, 36.83], [-3.25, 6.46, 34.79], [-1.52, 6.14, 32.75], [1.93, 0.83, 31.71], [-3.21, 6.45, 30.67], [5.39, 0.17, 40.93], [3.66, 0.49, 38.91], [4.81, 1.82, 37.88], [5.38, 0.16, 36.83], [3.66, 0.5, 34.79], [5.39, 0.16, 32.73], [4.82, 1.83, 31.71], [3.65, 0.49, 30.67], [3.67, 5.14, 40.93], [1.94, 5.47, 38.91], [3.08, 6.79, 37.88], [3.66, 5.13, 36.83], [1.94, 5.47, 34.79], [3.64, 5.14, 32.73], [3.09, 6.8, 31.7], [1.93, 5.47, 30.62], [5.96, 3.15, 40.93], [4.24, 3.48, 38.91], [-2.66, 4.8, 37.88], [5.96, 3.14, 36.83], [4.23, 3.48, 34.79], [5.97, 3.15, 32.74], [-2.67, 4.8, 31.72], [4.24, 3.49, 30.68], [0.79, 4.15, 40.93], [-0.94, 4.47, 38.91], [0.21, 5.8, 37.88], [0.79, 4.14, 36.83], [-0.93, 4.47, 34.79], [0.79, 4.15, 32.73], [0.2, 5.81, 31.71], [-0.94, 4.49, 30.66]], "relaxed_positions_A": [[2.02, 3.49, 7.07], [0.0, 2.33, 8.34], [0.0, 2.32, 11.14], [4.02, 0.0, 12.41], [0.0, 2.32, 15.51], [2.01, 1.16, 16.78], [2.01, 1.16, 19.57], [0.0, 2.32, 20.84], [2.01, 1.16, 23.95], [-0.02, 0.05, 25.29], [5.95, 3.25, 28.18], [-1.51, 6.19, 28.9], [4.03, 0.01, 7.07], [-2.01, 5.81, 8.34], [-2.01, 5.81, 11.14], [2.01, 3.48, 12.41], [-2.01, 5.81, 15.51], [0.0, 4.64, 16.78], [0.0, 4.64, 19.57], [-2.01, 5.81, 20.84], [0.0, 4.64, 23.95], [-1.99, 3.48, 25.23], [0.34, 1.03, 28.17], [0.71, 4.0, 28.93], [-2.01, 3.49, 7.07], [4.03, 2.33, 8.34], [4.02, 2.32, 11.14], [8.04, 0.0, 12.41], [4.02, 2.32, 15.51], [6.03, 1.16, 16.78], [6.03, 1.16, 19.57], [4.02, 2.32, 20.84], [6.03, 1.16, 23.95], [3.96, 0.1, 25.3], [3.15, 2.08, 27.88], [5.43, 0.37, 28.96], [0.0, 0.01, 7.07], [2.02, 5.81, 8.34], [2.01, 5.81, 11.14], [6.03, 3.48, 12.41], [2.01, 5.81, 15.51], [4.02, 4.64, 16.78], [4.02, 4.64, 19.57], [2.01, 5.81, 20.84], [4.02, 4.64, 23.95], [2.05, 3.4, 25.19], [1.77, 5.61, 26.86], [3.69, 5.08, 28.94], [3.11, 2.17, 40.94], [1.39, 2.49, 38.92], [2.53, 3.82, 37.88], [3.11, 2.16, 36.84], [1.37, 2.5, 34.81], [3.13, 2.14, 32.77], [2.52, 3.79, 31.73], [1.37, 2.49, 30.71], [0.24, 1.17, 40.94], [6.56, 1.5, 38.92], [-0.34, 2.82, 37.88], [0.23, 1.17, 36.84], [6.54, 1.5, 34.81], [0.25, 1.15, 32.77], [-0.34, 2.82, 31.75], [6.55, 1.49, 30.74], [-1.48, 6.15, 40.94], [-3.21, 6.48, 38.92], [1.96, 0.83, 37.88], [-1.49, 6.14, 36.84], [-3.24, 6.46, 34.82], [-1.51, 6.14, 32.78], [1.96, 0.84, 31.74], [-3.2, 6.44, 30.69], [5.41, 0.18, 40.94], [3.68, 0.5, 38.92], [4.83, 1.83, 37.88], [5.41, 0.17, 36.84], [3.67, 0.5, 34.82], [5.41, 0.15, 32.77], [4.83, 1.84, 31.74], [3.69, 0.48, 30.7], [3.69, 5.16, 40.94], [1.96, 5.48, 38.92], [3.11, 6.81, 37.88], [3.68, 5.15, 36.84], [1.94, 5.48, 34.82], [3.65, 5.14, 32.77], [3.11, 6.8, 31.74], [1.94, 5.46, 30.64], [5.99, 3.16, 40.94], [4.26, 3.49, 38.92], [-2.64, 4.82, 37.88], [5.98, 3.16, 36.84], [4.24, 3.49, 34.81], [5.99, 3.17, 32.78], [-2.65, 4.8, 31.75], [4.25, 3.5, 30.7], [0.82, 4.16, 40.94], [-0.91, 4.48, 38.92], [0.23, 5.81, 37.88], [0.81, 4.15, 36.84], [-0.92, 4.49, 34.82], [0.81, 4.17, 32.77], [0.22, 5.81, 31.74], [-0.92, 4.49, 30.69]], "largest_force_eV_per_A": 0.038}, "notes_on_the_results": {"warnings": ["The joined cell has rearranged, moving an atom of In in InSe by 2.5 Å, and another search could end elsewhere."]}, "run_times": ["structure search with the learned potential PET-MAD and D3 (104 atoms): 153 s on 16 vCPUs (AMD EPYC).", "r²SCAN+rVV10 potentials and edges of a bulk crystal in our DFT code (4 atoms): 8 s on 16 vCPUs (Intel Xeon).", "HSE06 band edges of a bulk crystal in our DFT code (4 atoms): 13 s on 16 vCPUs (AMD EPYC).", "r²SCAN+rVV10 relaxation of a slab in our DFT code, 3 runs (48 to 104 atoms): 21 to 271 s each on 16 vCPUs (Intel Xeon).", "r²SCAN+rVV10 single point of a slab in our DFT code (104 atoms): 193 s on 60 vCPUs (AMD EPYC).", "r²SCAN+rVV10 single point of a slab in our DFT code, 2 runs (48 to 56 atoms): 105 to 107 s each on 16 vCPUs (AMD EPYC, Intel Xeon)."]}